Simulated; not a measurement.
{"property": "how strain changes a point defect's energies", "host": "β-Si3N4", "formula": "Si3N4", "defect": "O on a site of N paired with a vacancy of N", "symbol": "O_N–v_N", "method": "Plane-wave PAW DFT, in a supercell of 168 sites with one k-point away from Γ, Gaussian smearing of 0.01 eV and no symmetry, at 0 K and without vibrations, dispersion or spin–orbit coupling. Each charge starts from its own lowest site, structure and spin, which a search of many sites, rebonded shapes and random moves had found in r²SCAN and HSE06, without strain and with an older build. HSE06 relaxed the atoms to 0.005 eV/Å without strain, and to 0.01 at each strain of the series. DD-r²SCAN and r²SCAN each moved the atoms again, without strain. Each method has its own lattice and elastic constants, and its cutoff's middle is 510 eV in HSE06, 570 eV in DD-r²SCAN and 570 eV in r²SCAN. DD-r²SCAN is a dielectric-dependent global hybrid on r²SCAN, whose 24.8% of exact exchange is the inverse of r²SCAN's optical permittivity. Each relaxed cell was searched for lower electronic states, with an open shell's net spin held. A strained one starts from the unstrained structure and magnetic order, so another form may come lower under strain. Dipoles come from the stress less the perfect supercell's, averaged over the defect's own symmetry. Charged formation energies have Kumagai and Oba's correction, with r²SCAN's static permittivity and its slope in the strain. Their dipoles take the band edge's own slope, in place of the program's estimated offset.", "known_error": "Against measurements, and as a share of their mean size, HSE06 missed the volumes of 12 dopants in Si, Ge, GaAs and diamond by 20% on average, the pressure shifts of 16 levels in Si, Ge, GaAs and InP by 19%, and the traceless dipoles of 6 defects in Si and diamond by 26%, with every clear sign right. Most of those levels' shifts are largely the band's own. No other host was checked, and so no oxide or nitride.", "definitions": "Strain and stress are positive in tension. The conventional cell's a lies along x and its b in the plane of x and y, and tensors are listed as xx, yy, zz, yz, xz and xy. The elastic dipole is minus the formation energy's slope in the strain, with the atoms' chemical potentials fixed. The relaxation volume is that energy's slope in the pressure, where 1 Å³ is 6.24 meV/GPa. It's the crystal's change of volume at a fixed number of sites. An atom's listed neighbours are only its nearest, and may leave out bonds that are over about a tenth longer. So these volumes and the series leave out the new site that a vacancy's atom may take elsewhere, which its formation volume and enthalpy would include. A charged defect's values depend on where its electrons go, and have the Fermi level tied to the valence band's top unless they name the conduction band. Where a strain splits either edge, dipoles and slopes take its mean, while the series takes the highest valence state and the lowest conduction one. Under biaxial strain the crystal is a film on the named plane with a free face, and under uniaxial stress a bar along the named direction with free sides, both by linear elasticity. Slopes are for the printed orientation under each equivalent plane or direction. The series takes at each sign the one that lowers the energy most, as if the defect could turn. Each charge is oriented and turned by itself, so the difference of two charges' printed slopes needn't be a level's. The values hold only for the printed form and its copies under the host's symmetry. Any form on an unlike site or along an unlike bond wasn't strained, though it can lie close in energy and have slopes of the other sign.", "notes": ["At the charge +2: In the search this pair lay above its separated parts at every Fermi level, so it isn't bound, and would last only while they can't move.", "By the search it can also take the charge -4, -3 and -2, at which it wasn't strained.", "All the methods share a supercell and k-point that needn't have the host's symmetry. Where an unpaired electron has nearly equal orbitals to choose from, that can pick one or turn the dipole."], "host_crystal": {"space_group": "P6_3/m", "a_b_c_Å": {"HSE06": [7.598, 7.598, 2.903], "DD-r²SCAN": [7.566, 7.566, 2.892], "r²SCAN": [7.605, 7.605, 2.906]}, "volume_per_atom_Å3": {"HSE06": 10.36, "DD-r²SCAN": 10.24, "r²SCAN": 10.4}, "bulk_modulus_GPa": {"HSE06": 257, "DD-r²SCAN": 269, "r²SCAN": 254}, "elastic_constants_in_HSE06_GPa": {"C11": 439, "C12": 199, "C13": 116, "C33": 571, "C44": 109, "C66": 120}, "band_gap_eV": {"HSE06": 5.78, "DD-r²SCAN": 7.01, "r²SCAN": 4.99}, "gap_under_pressure_meV_per_GPa": {"HSE06": 13.8, "DD-r²SCAN": 14.1, "r²SCAN": 14.4}, "dipole_to_add_per_unit_charge_for_the_conduction_band_in_HSE06_eV": [-4.3, -4.3, 21.1, 0.0, 0.0, 0.0]}, "states": [{"charge": 2, "net_spin_μB": 0, "structure_in_HSE06": {"point_group_within_0.1_Å": "1", "in_words": "One O has 3 Si at 1.78 to 1.83 Å, and lies on a site of N, which in the perfect crystal has 3 neighbours at a mean 1.73 Å. One Si lies between the sites, with 3 N at 1.68 to 1.70 Å and 1 N at 1.93 Å. A site of N, which in the perfect crystal has 3 neighbours at a mean 1.73 Å, is empty, with 2 Si at 1.57 to 1.66 Å from its middle. A site of Si, which in the perfect crystal has 4 neighbours at a mean 1.73 Å, is empty, with 3 N at 1.75 to 1.80 Å from its middle.", "nearest_atoms_Å": ["O -1.17 2.59 -1.08", "Si 0.47 -2.04 0.36", "Si 0.29 1.49 -0.92", "Si 0.23 1.57 1.70", "N -1.20 -1.88 0.36", "N 1.30 -1.66 -1.07", "N 1.30 -1.66 1.79", "Si -0.94 4.36 -1.09", "Si -2.79 1.88 -1.09", "N 0.29 -3.96 0.36"]}, "Bader_charges_and_volumes_in_HSE06": "O -1.72 e and 12.4 Å³; Si +3.16 e and 3.4 Å³; the perfect host's N -2.39 e and 15.7 Å³; the perfect host's Si +3.19 e and 3.2 Å³", "elastic_dipole_eV": {"HSE06": [6.9, -2.9, -15.8, -0.3, -0.1, 4.4], "DD-r²SCAN": [7.0, -3.2, -16.6, -0.3, -0.1, 4.6], "r²SCAN": [7.0, -2.9, -15.0, -0.2, -0.1, 4.5]}, "relaxation_volume_Å3": {"HSE06": -2.2, "DD-r²SCAN": -2.2, "r²SCAN": -2.0}, "relaxation_volume_with_the_Fermi_level_at_the_conduction_band_Å3": {"HSE06": 2.2, "DD-r²SCAN": 2.3, "r²SCAN": 2.6}, "slopes_of_the_formation_energy": {"meV_per_%_of_biaxial_strain": {"(0 0 1)": {"HSE06": -104, "DD-r²SCAN": -105, "r²SCAN": -101}}, "meV_per_%_of_strain_under_uniaxial_stress": {"[1 0 0]": {"HSE06": -100, "DD-r²SCAN": -103, "r²SCAN": -99}, "[1 1 0]": {"HSE06": -49, "DD-r²SCAN": -51, "r²SCAN": -49}, "[0 1 0]": {"HSE06": 59, "DD-r²SCAN": 63, "r²SCAN": 61}}}}, {"charge": 0, "net_spin_μB": 0, "structure_in_HSE06": {"point_group_within_0.1_Å": "m", "in_words": "One O has 2 Si at 1.65 Å, and lies 0.24 Å from a site of N, which in the perfect crystal has 3 neighbours at a mean 1.73 Å. A site of N, which in the perfect crystal has 3 neighbours at a mean 1.73 Å, is empty, with 1 Si at 1.07 Å, 1 Si at 1.65 Å and 1 Si at 1.91 Å from its middle. The host's other largest moves are Si by 0.78 Å and N by 0.36 Å.", "nearest_atoms_Å": ["O 0.79 -1.28 0.00", "Si -1.23 0.30 0.00", "Si 0.80 1.75 -0.01", "Si 1.49 -1.64 1.45", "Si 1.49 -1.64 -1.45", "Si -2.40 2.30 0.00", "N -3.89 1.46 0.00"]}, "elastic_dipole_eV": {"HSE06": [13.2, -8.8, -7.9, 0.0, 0.0, -8.5], "DD-r²SCAN": [13.7, -9.2, -7.9, 0.0, 0.0, -8.8], "r²SCAN": [13.4, -8.6, -7.5, 0.0, 0.0, -8.5]}, "relaxation_volume_Å3": {"HSE06": -0.6, "DD-r²SCAN": -0.5, "r²SCAN": -0.4}, "slopes_of_the_formation_energy": {"meV_per_%_of_biaxial_strain": {"(0 0 1)": {"HSE06": -77, "DD-r²SCAN": -77, "r²SCAN": -77}}, "meV_per_%_of_strain_under_uniaxial_stress": {"[1 0 0]": {"HSE06": -179, "DD-r²SCAN": -185, "r²SCAN": -179}, "[1 1 0]": {"HSE06": 161, "DD-r²SCAN": 168, "r²SCAN": 160}, "[0 1 0]": {"HSE06": -48, "DD-r²SCAN": -50, "r²SCAN": -48}}}}, {"charge": -1, "net_spin_μB": 1, "structure_in_HSE06": {"point_group_within_0.04_Å": "m", "in_words": "One O has 2 Si at 1.64 to 1.65 Å, and lies 0.21 Å from a site of N, which in the perfect crystal has 3 neighbours at a mean 1.73 Å. One Si lies between the sites, with 2 N at 1.90 Å and 2 Si at 2.33 Å. A site of Si, which in the perfect crystal has 4 neighbours at a mean 1.73 Å, is empty, with 2 N at 1.69 Å and 1 O at 1.94 Å from its middle. A site of N, which in the perfect crystal has 3 neighbours at a mean 1.73 Å, is empty, with 2 Si at 1.73 Å from its middle. The largest moments, in μB, are 0.51 on Si.", "nearest_atoms_Å": ["Si -0.05 -0.92 0.00", "O -0.34 1.82 0.00", "Si 1.21 2.35 0.00", "Si -1.75 2.68 -0.01", "N -1.30 -0.69 -1.42", "N -1.30 -0.70 1.42", "Si 1.69 -1.22 -1.53", "Si 1.69 -1.22 1.53"]}, "Bader_charges_and_volumes_in_HSE06": "O -1.69 e and 13.3 Å³; Si +1.95 e and 11.3 Å³", "elastic_dipole_eV": {"HSE06": [-10.9, 1.5, 11.9, 0.0, 0.0, -0.7], "DD-r²SCAN": [-11.1, 1.5, 12.3, 0.0, 0.0, -0.8], "r²SCAN": [-10.5, 1.7, 12.0, 0.0, 0.0, -0.7]}, "relaxation_volume_Å3": {"HSE06": 0.3, "DD-r²SCAN": 0.3, "r²SCAN": 0.4}, "relaxation_volume_with_the_Fermi_level_at_the_conduction_band_Å3": {"HSE06": -2.0, "DD-r²SCAN": -2.0, "r²SCAN": -1.9}, "slopes_of_the_formation_energy": {"meV_per_%_of_biaxial_strain": {"(0 0 1)": {"HSE06": 143, "DD-r²SCAN": 145, "r²SCAN": 136}}, "meV_per_%_of_strain_under_uniaxial_stress": {"[1 0 0]": {"HSE06": 129, "DD-r²SCAN": 131, "r²SCAN": 126}, "[1 1 0]": {"HSE06": 6, "DD-r²SCAN": 7, "r²SCAN": 5}, "[0 1 0]": {"HSE06": -11, "DD-r²SCAN": -13, "r²SCAN": -13}}}}], "levels": [{"transition": "(+2/0)", "notes": ["These charges' lowest forms are different centres, on unlike sites, along unlike axes or with their parts exchanged. So this level and its shifts hold only if the defect can move from one to the other."], "above_the_valence_band_eV": {"HSE06": 2.02, "DD-r²SCAN": 2.59, "r²SCAN": 1.39}, "growth_of_its_distance_from_the_valence_band_meV_per_GPa": {"HSE06": 5, "DD-r²SCAN": 5, "r²SCAN": 5}, "growth_of_its_distance_from_the_conduction_band_meV_per_GPa": {"HSE06": 9, "DD-r²SCAN": 9, "r²SCAN": 9}}, {"transition": "(0/-1)", "notes": ["These charges' lowest forms are different centres, on unlike sites, along unlike axes or with their parts exchanged. So this level and its shifts hold only if the defect can move from one to the other."], "above_the_valence_band_eV": {"HSE06": 4.15, "DD-r²SCAN": 4.67, "r²SCAN": 3.39}, "growth_of_its_distance_from_the_valence_band_meV_per_GPa": {"HSE06": 5, "DD-r²SCAN": 5, "r²SCAN": 5}, "growth_of_its_distance_from_the_conduction_band_meV_per_GPa": {"HSE06": 9, "DD-r²SCAN": 9, "r²SCAN": 9}}], "agreement_of_the_methods": "Each of the defect's volumes and slopes has 3 methods. Of the 18 that aren't close to zero, they agree on every sign, and their range is a median 5% of the largest size. They agree on the order of the charges' volumes.", "series_in_HSE06": {"hydrostatic_pressure": {"volume_change_%": [-1.5, 0.0, 1.5], "pressure_GPa": [3.96, 0.0, -3.74], "band_gap_eV": [5.837, 5.784, 5.731], "charge_+2": {"change_in_formation_energy_meV": [-61, 0, 42], "the_same_at_the_conduction_band_meV": [45, 0, -64], "mean_distance_from_O_to_its_3_nearest_Si_Å": [1.785, 1.795, 1.806], "mean_distance_from_an_empty_site_of_N_to_its_neighbours_less_any_that_has_left_its_site_Å": [1.599, 1.618, 1.638]}, "charge_0": {"change_in_formation_energy_meV": [-23, 0, 5], "mean_distance_from_O_to_its_2_nearest_Si_Å": [1.649, 1.652, 1.654], "mean_distance_from_an_empty_site_of_N_to_its_neighbours_Å": [1.53, 1.544, 1.559]}, "charge_-1": {"change_in_formation_energy_meV": [-3, 0, -15], "mean_distance_from_O_to_its_2_nearest_Si_Å": [1.641, 1.644, 1.647], "mean_distance_from_an_empty_site_of_N_to_its_neighbours_less_any_that_has_left_its_site_Å": [1.716, 1.731, 1.746]}, "(+2/0)_between_different_centres_above_the_valence_band_eV": [2.04, 2.021, 2.003], "(0/-1)_between_different_centres_above_the_valence_band_eV": [4.171, 4.151, 4.131]}, "biaxial_strain_on_(0 0 1)": {"strain_%": [-2.0, -1.0, 0.0, 1.0, 2.0], "stress_GPa": [-12.24, -6.02, 0.0, 5.8, 11.34], "volume_change_per_unit_strain": 1.59, "band_gap_eV": [5.433, 5.61, 5.784, 5.918, 5.763], "rise_of_the_valence_top_beyond_its_mean_slope_meV": [2, 1, 0, 1, 4], "charge_+2": {"change_in_formation_energy_meV": [103, 78, 0, -128, -298], "the_same_at_the_conduction_band_meV": [-598, -269, 0, 141, -339], "mean_distance_from_O_to_its_3_nearest_Si_Å": [1.765, 1.779, 1.795, 1.812, 1.828], "mean_distance_from_an_empty_site_of_N_to_its_neighbours_less_any_that_has_left_its_site_Å": [1.585, 1.602, 1.618, 1.635, 1.651]}, "charge_0": {"change_in_formation_energy_meV": [50, 51, 0, -102, -254], "mean_distance_from_O_to_its_2_nearest_Si_Å": [1.656, 1.654, 1.652, 1.649, 1.647], "mean_distance_from_an_empty_site_of_N_to_its_neighbours_Å": [1.503, 1.523, 1.544, 1.567, 1.592]}, "charge_-1": {"change_in_formation_energy_meV": [-356, -160, 0, 125, 213], "mean_distance_from_O_to_its_2_nearest_Si_Å": [1.638, 1.641, 1.644, 1.648, 1.653], "mean_distance_from_an_empty_site_of_N_to_its_neighbours_less_any_that_has_left_its_site_Å": [1.715, 1.724, 1.731, 1.738, 1.744]}, "(+2/0)_between_different_centres_above_the_valence_band_eV": [1.995, 2.007, 2.021, 2.034, 2.043], "(0/-1)_between_different_centres_above_the_valence_band_eV": [3.744, 3.939, 4.151, 4.377, 4.618]}, "uniaxial_stress_along_[1 0 0]_unless_another_is_named": {"strain_%": [-1.0, 0.0, 1.0], "stress_GPa": [-3.38, 0.0, 3.43], "volume_change_per_unit_strain": 0.46, "band_gap_eV": [5.732, 5.784, 5.831], "charge_+2": {"direction": ["[0 1 0]", null, "[1 0 0]"], "change_in_formation_energy_meV": [-62, 0, -97], "the_same_at_the_conduction_band_meV": [-166, 0, -3], "mean_distance_from_O_to_its_3_nearest_Si_Å": [1.792, 1.795, 1.8], "mean_distance_from_an_empty_site_of_N_to_its_neighbours_less_any_that_has_left_its_site_Å": [1.611, 1.618, 1.617]}, "charge_0": {"direction": ["[1 1 0]", null, "[1 0 0]"], "change_in_formation_energy_meV": [-163, 0, -188], "mean_distance_from_O_to_its_2_nearest_Si_Å": [1.652, 1.652, 1.652], "mean_distance_from_an_empty_site_of_N_to_its_neighbours_Å": [1.537, 1.544, 1.554]}, "charge_-1": {"direction": ["[1 0 0]", null, "[0 1 0]"], "change_in_formation_energy_meV": [-132, 0, -20], "mean_distance_from_O_to_its_2_nearest_Si_Å": [1.639, 1.644, 1.643], "mean_distance_from_an_empty_site_of_N_to_its_neighbours_less_any_that_has_left_its_site_Å": [1.729, 1.731, 1.737]}, "(+2/0)_between_different_centres_above_the_valence_band_eV": [1.97, 2.021, 1.976], "(0/-1)_between_different_centres_above_the_valence_band_eV": [4.182, 4.151, 4.318]}}, "run_times": ["HSE06 relaxation and search for lower states of the perfect supercell, in the DFT code (168 atoms): 25 s on one H200.", "HSE06 relaxation and search for lower states, in the DFT code, 2 runs (167 atoms): 26 to 31 s each on one H200.", "HSE06 relaxations and searches for lower states under strain of the perfect supercell, in the DFT code, 4 runs (168 atoms): 36 to 72 s each on one H200.", "HSE06 relaxations and searches for lower states under strain, in the DFT code, 3 runs (167 atoms): 127 to 154 s each on one H200.", "HSE06 relaxation and search for lower states, in the DFT code (167 atoms): 25 s on one H100.", "HSE06 relaxations and searches for lower states under strain of the perfect supercell, in the DFT code (168 atoms): 38 s on one H100.", "DD-r²SCAN relaxation and search for lower states of the perfect supercell, in the DFT code (168 atoms): 33 s on one H100.", "DD-r²SCAN relaxation and search for lower states, in the DFT code, 3 runs (167 atoms): 29 to 41 s each on one H200.", "r²SCAN relaxation and search for lower states of the perfect supercell, in the DFT code (168 atoms): 95 s on 8 vCPUs (AMD EPYC).", "r²SCAN relaxation and search for lower states, in the DFT code, 3 runs (167 atoms): 106 to 143 s each on 8 vCPUs (AMD EPYC)."]}